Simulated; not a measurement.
{"series": "Ordered monolayers: R–SH → RS* + ½ H₂; bare TiC(100); 3.06 molecules per nm²", "what_changes": "the tail", "about": "These values are gathered from the members' own records, and the series may have further members that aren't given here. A pair of members is compared in the methods that have both. The methods disagree on it if two put it in opposite orders, each by more than any stated margin, and it's otherwise too close to tell if one is within that margin. Signs are counted likewise. A percentage is null where the mean size is within the margin. Agreement between methods doesn't show that they're right.", "quantities": [{"quantity": "the energy of the equation, per molecule, in eV", "methods_and_checks": ["Plane-wave PAW DFT in VASP 6.6.1, at 0 K with no vibrations. rev-vdW-DF2 relaxed the structures, and r²SCAN+rVV10, optB88-vdW and BEEF-vdW are single points on those. This slab is thin: with four more planes, two layers' changes of work function moved by 0.10 and 0.06 eV (5 and 19%), and the energy moved by at most 0.05 eV (4%). These calculations missed our marks against measured monolayers, as their changes of work function are off by 69 to 87%, mostly too negative, and their energies are unchecked. A second, harder search of 55 random layers found a packing over 0.1 eV lower for 3 of them, by up to 0.3 eV (16%). It moved their changes of work function, which depend strongly on the packing, by about 0.14 eV (12%) on average, and by up to 1.6 eV."], "members": [{"member": "R = phenyl", "rev-vdW-DF2": -1.19, "r²SCAN+rVV10": -1.2, "optB88-vdW": -1.25, "BEEF-vdW": -0.72}, {"member": "R = 1H,1H,2H,2H-perfluorodecyl", "rev-vdW-DF2": -1.47, "r²SCAN+rVV10": -1.63, "optB88-vdW": -1.88, "BEEF-vdW": -1.29}], "agreement": {"margin": 0.1, "all methods": {"on_each_member's_sign": {"agree": 2, "disagree": 0}, "on_each_pair's_order": {"agree": 1, "disagree": 0}}, "r²SCAN+rVV10 against rev-vdW-DF2": {"on_each_member's_sign": {"agree": 2, "disagree": 0}, "on_each_pair's_order": {"agree": 1, "disagree": 0}, "mean_difference": -0.085, "mean_absolute_difference_as_percent_of_the_mean_size": 6.4, "mean_absolute_difference_in_changes_between_members_as_percent_of_their_mean_size": 53.6}, "optB88-vdW against rev-vdW-DF2": {"on_each_member's_sign": {"agree": 2, "disagree": 0}, "on_each_pair's_order": {"agree": 1, "disagree": 0}, "mean_difference": -0.235, "mean_absolute_difference_as_percent_of_the_mean_size": 17.7, "mean_absolute_difference_in_changes_between_members_as_percent_of_their_mean_size": 125.0}, "BEEF-vdW against rev-vdW-DF2": {"on_each_member's_sign": {"agree": 2, "disagree": 0}, "on_each_pair's_order": {"agree": 1, "disagree": 0}, "mean_difference": 0.325, "mean_absolute_difference_as_percent_of_the_mean_size": 24.4, "mean_absolute_difference_in_changes_between_members_as_percent_of_their_mean_size": 103.6}}}, {"quantity": "the change of work function, in eV", "methods_and_checks": ["Plane-wave PAW DFT in VASP 6.6.1, at 0 K with no vibrations. rev-vdW-DF2 relaxed the structures, and r²SCAN+rVV10, optB88-vdW and BEEF-vdW are single points on those. This slab is thin: with four more planes, two layers' changes of work function moved by 0.10 and 0.06 eV (5 and 19%), and the energy moved by at most 0.05 eV (4%). These calculations missed our marks against measured monolayers, as their changes of work function are off by 69 to 87%, mostly too negative, and their energies are unchecked. A second, harder search of 55 random layers found a packing over 0.1 eV lower for 3 of them, by up to 0.3 eV (16%). It moved their changes of work function, which depend strongly on the packing, by about 0.14 eV (12%) on average, and by up to 1.6 eV."], "members": [{"member": "R = phenyl", "rev-vdW-DF2": -1.44, "r²SCAN+rVV10": -1.51, "optB88-vdW": -1.43, "BEEF-vdW": -1.33}, {"member": "R = 1H,1H,2H,2H-perfluorodecyl", "rev-vdW-DF2": -0.15, "r²SCAN+rVV10": -0.2, "optB88-vdW": -0.12, "BEEF-vdW": -0.04}], "agreement": {"margin": 0.3, "all methods": {"on_each_member's_sign": {"agree": 1, "disagree": 0, "too_close_to_tell": 1}, "on_each_pair's_order": {"agree": 1, "disagree": 0}}, "r²SCAN+rVV10 against rev-vdW-DF2": {"on_each_member's_sign": {"agree": 1, "disagree": 0, "too_close_to_tell": 1}, "on_each_pair's_order": {"agree": 1, "disagree": 0}, "mean_difference": -0.06, "mean_absolute_difference_as_percent_of_the_mean_size": 7.5, "mean_absolute_difference_in_changes_between_members_as_percent_of_their_mean_size": 1.6}, "optB88-vdW against rev-vdW-DF2": {"on_each_member's_sign": {"agree": 1, "disagree": 0, "too_close_to_tell": 1}, "on_each_pair's_order": {"agree": 1, "disagree": 0}, "mean_difference": 0.02, "mean_absolute_difference_as_percent_of_the_mean_size": 2.5, "mean_absolute_difference_in_changes_between_members_as_percent_of_their_mean_size": 1.6}, "BEEF-vdW against rev-vdW-DF2": {"on_each_member's_sign": {"agree": 1, "disagree": 0, "too_close_to_tell": 1}, "on_each_pair's_order": {"agree": 1, "disagree": 0}, "mean_difference": 0.11, "mean_absolute_difference_as_percent_of_the_mean_size": 13.8, "mean_absolute_difference_in_changes_between_members_as_percent_of_their_mean_size": 0.0}}}]}